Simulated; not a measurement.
{"series": "Adsorption of the chlorosilanes on bare amorphous Al₂O₃", "what_changes": "the number of Cl", "about": "These values are gathered from the members' own records, and the series may have further members that aren't given here. A pair of members is compared in the methods that have both. The methods disagree on it if two put it in opposite orders, each by more than any stated margin, and it's otherwise too close to tell if one is within that margin. Signs are counted likewise. A percentage is null where the mean size is within the margin. Agreement between methods doesn't show that they're right.", "quantities": [{"quantity": "adsorption energy, in eV", "methods_and_checks": ["Plane-wave PAW DFT, with one adsorbate in a periodic slab's cell. A learned potential proposed the poses, r²SCAN+rVV10 relaxed the best, and the other functionals took its lowest structure, which they relaxed again on metals and left as it was elsewhere, so another form may be lower in them. Each value is for the lowest structure found in which the adsorbate stays whole, counted from the clean slab and the free adsorbate, and is negative for binding. A member that reacted in every start, or in effect in its lowest structure, is missing. Reactions weren't searched for and no barrier was calculated, so a member with no remark on a lower product may be only metastable too. Members can also differ in their cell, as each one's coverage shows, and unlike surfaces in their slab's thickness and in how fully they're ended."], "members": [{"member": "SiH4", "note": "0.9 per nm²; H partly bonded to the surface's Al at 2.05 Å; the search also met a lower product of a reaction, at -1.44 eV in r²SCAN+rVV10; its class is unchecked against measurements. ", "r²SCAN+rVV10": -0.4, "rev-vdW-DF2": -0.35, "RPBE-D3": -0.33, "HSE06-D3": -0.48, "ωB97M-V": -0.41}, {"member": "SiH2Cl2", "note": "0.9 per nm²; Cl bonded to the surface's Al at 2.48 Å; the search also met a lower product of a reaction, at -2.54 eV in r²SCAN+rVV10; its class is unchecked against measurements. ", "rev-vdW-DF2": -0.58, "RPBE-D3": -0.56, "HSE06-D3": -0.73, "ωB97M-V": -0.67}, {"member": "SiCl4", "note": "0.9 per nm²; Cl partly bonded to the surface's Al at 2.75 Å; the search also met a lower product of a reaction, at -3.03 eV in r²SCAN+rVV10; its class is unchecked against measurements. ", "rev-vdW-DF2": -0.56, "RPBE-D3": -0.53, "HSE06-D3": -0.8, "ωB97M-V": -0.71}]}]}